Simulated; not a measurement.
{"series": "Adsorption of NH3 on hydroxylated Al₂O₃", "what_changes": "its form and face", "about": "These values are gathered from the members' own records, and the series may have further members that aren't given here. A pair of members is compared in the methods that have both. The methods disagree on it if two put it in opposite orders, each by more than any stated margin, and it's otherwise too close to tell if one is within that margin. Signs are counted likewise. A percentage is null where the mean size is within the margin. Agreement between methods doesn't show that they're right.", "quantities": [{"quantity": "adsorption energy, in eV", "methods_and_checks": ["Plane-wave PAW DFT, with one adsorbate in a periodic slab's cell. A learned potential proposed the poses, r²SCAN+rVV10 relaxed the best, and the other functionals took its lowest structure, which they relaxed again on metals and left as it was elsewhere, so another form may be lower in them. Each value is for the lowest structure found in which the adsorbate stays whole, counted from the clean slab and the free adsorbate, and is negative for binding. A member that reacted in every start, or in effect in its lowest structure, is missing. Reactions weren't searched for and no barrier was calculated, so a member with no remark on a lower product may be only metastable too. Members can also differ in their cell, as each one's coverage shows, and unlike surfaces in their slab's thickness and in how fully they're ended."], "members": [{"member": "hydroxylated α-Al₂O₃(0001), with 15.3 bridging OH per nm²", "note": "0.7 per nm²; hydrogen-bonded; its class is unchecked against measurements", "r²SCAN+rVV10": -0.54, "rev-vdW-DF2": -0.51, "RPBE-D3": -0.52, "HSE06-D3": -0.56, "ωB97M-V": -0.47}, {"member": "hydroxylated α-Al₂O₃(1-102), with 4.1 terminal OH and 4.1 bridging OH per nm²", "note": "0.8 per nm²; N bonded to the surface's Al at 1.97 Å, hydrogen-bonded; counted from a metastable form of the clean slab; its class is unchecked against measurements", "r²SCAN+rVV10": -1.99, "rev-vdW-DF2": -1.79, "RPBE-D3": -1.74, "HSE06-D3": -1.98, "ωB97M-V": -1.98}, {"member": "amorphous Al₂O₃ with 7.2 OH per nm²", "note": "0.9 per nm²; N bonded to the surface's Al at 2.04 Å; counted from a metastable form of the clean slab; its class is unchecked against measurements", "r²SCAN+rVV10": -1.23, "rev-vdW-DF2": -1.14, "RPBE-D3": -1.1, "HSE06-D3": -1.18, "ωB97M-V": -1.22}], "agreement": {"margin": 0.05, "all methods": {"on_each_member's_sign": {"agree": 3, "disagree": 0}, "on_each_pair's_order": {"agree": 3, "disagree": 0}}, "rev-vdW-DF2 against r²SCAN+rVV10": {"on_each_member's_sign": {"agree": 3, "disagree": 0}, "on_each_pair's_order": {"agree": 3, "disagree": 0}, "mean_difference": 0.107, "mean_absolute_difference_as_percent_of_the_mean_size": 8.5, "mean_absolute_difference_in_changes_between_members_as_percent_of_their_mean_size": 11.7}, "RPBE-D3 against r²SCAN+rVV10": {"on_each_member's_sign": {"agree": 3, "disagree": 0}, "on_each_pair's_order": {"agree": 3, "disagree": 0}, "mean_difference": 0.133, "mean_absolute_difference_as_percent_of_the_mean_size": 10.6, "mean_absolute_difference_in_changes_between_members_as_percent_of_their_mean_size": 15.9}, "HSE06-D3 against r²SCAN+rVV10": {"on_each_member's_sign": {"agree": 3, "disagree": 0}, "on_each_pair's_order": {"agree": 3, "disagree": 0}, "mean_difference": 0.0133, "mean_absolute_difference_as_percent_of_the_mean_size": 2.1, "mean_absolute_difference_in_changes_between_members_as_percent_of_their_mean_size": 4.8}, "ωB97M-V against r²SCAN+rVV10": {"on_each_member's_sign": {"agree": 3, "disagree": 0}, "on_each_pair's_order": {"agree": 3, "disagree": 0}, "mean_difference": 0.03, "mean_absolute_difference_as_percent_of_the_mean_size": 2.4, "mean_absolute_difference_in_changes_between_members_as_percent_of_their_mean_size": 4.1}}}]}